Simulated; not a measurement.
{"property": "nucleation of a metal on a surface: a small cluster, flat against heaped", "metal": "Al", "atoms": 5, "substrate": "monolayer 1T-SnS₂", "series": ["Al clusters on monolayer 1T-SnS₂, by the number of atoms", "Clusters of 5 atoms on monolayer 1T-SnS₂, by the metal", "Clusters of 5 Al atoms, by the substrate"], "slab": "It's one free-standing layer. Its cell has 48 atoms.", "method": "Plane-wave PAW DFT, with a dipole correction, a 2×2 k-mesh and 0.03 eV of Gaussian smearing, from which the energies are extrapolated to none. r²SCAN+rVV10 (cutoff 450 eV) chose the structures. PBEsol (420 eV) and rev-vdW-DF2 (420 eV) relaxed those again wherever they give a value, with no wider search. Each of these has its own lattice constant. In the DFT code each final energy had a search for lower electronic states with collinear spins, which doesn't try every magnetic order. There is no spin–orbit, zero-point or thermal term, and no vibrations were calculated. The free atom is in each method's lowest state, which needn't be the real atom's.", "search": "The learned potentials PET-MAD-S v1.6.0 and PET-OMat-S v1.0.0 (with D3) and a third one relaxed 470 random, grown and altered starts, and any that split or came within 4.3 Å of its periodic image was dropped. r²SCAN+rVV10 at 450 eV on a 1×1 k-mesh shifted off Γ began to relax 23 of their low structures, and went on with 9, of which 3 had the full settings. A potential also chose some of the relaxations' steps, but every structure here ends on DFT's own forces (at most 0.06 eV/Å, or 0.08 in the other relaxed methods).", "definitions": "A cluster is heaped if an atom sits on top of others, or stands over 1.2 Å above one and clearly further from the slab, so an upright one counts. Any other is called flat, and can be tilted, puckered or even three-dimensional. Either may be a saddle. One under which a bond of the slab has parted counts apart, as reacted. Reactions, alloying and defects weren't searched for. But for their difference, the energies are of the lower of flat and heaped, and a positive binding is a gain.", "known_errors": "This method missed our own marks against measurements. In r²SCAN+rVV10, dimers' binding on metals had a median error of 47% (0.09 eV; always guessing the measured median gives 34%), too strong in 6 of 14, with the right sign in 10 of 11 changes over 0.1 eV. Lone atoms' binding, nearly all on metals, had a median error of 26% (0.53 eV; always guessing the measured median gives 15%), too strong in 21 of 26, with the right sign in 48 of 62 changes over 0.1 eV. Whether the flat cluster of six is the lower gave the observed wetting in 50 of 59 pairs, and wrongly said 'wets' in 9 and 'does not wet' in 0, while guessing that metals alone are wetted gets 50. No nitride, silica or passivated face was among these. A search of twice the effort from another seed, on 25 random pairs of this sort, ended over 0.1 eV lower for 8 of 129 structures and as much higher for 1 (by at most 1.2 eV, or 11% of that one's binding against free atoms). It found 6 forms that the first hadn't, and missed 3. With a denser mesh (and a metal one layer thicker) or a wider sheet, the binding per atom of 12 clusters of four against free atoms moved by at most 0.09 eV (2%). Heaped less flat moved by at most 0.11 eV (10% of its mean size), but for one case whose new search missed the lowest heap, by 2.0 eV.", "doubts": ["Some of these results are doubtful; see the notes after them."], "energies_eV": {"heaped less flat, for the whole cluster (positive if flat is lower)": {"r²SCAN+rVV10": -0.21, "PBEsol": -0.18, "rev-vdW-DF2": -0.24}, "binding per atom, against lone adatoms": {"r²SCAN+rVV10": 0.38, "PBEsol": 0.15, "rev-vdW-DF2": 0.13}, "binding of the last atom, against a lone adatom": {"r²SCAN+rVV10": -0.57, "PBEsol": -0.77, "rev-vdW-DF2": -0.86}, "energy per atom over the bulk metal": {"r²SCAN+rVV10": 0.93, "PBEsol": 0.76, "rev-vdW-DF2": 0.5}, "binding per atom, against free atoms": {"r²SCAN+rVV10": 2.81, "PBEsol": 3.05, "rev-vdW-DF2": 2.85}, "binding against two clusters, of 3 and 2 atoms": {"r²SCAN+rVV10": 0.73, "PBEsol": 0.4}}, "agreement_on_the_sign": {"heaped less flat, for the whole cluster (positive if flat is lower)": "all 3 methods agree", "binding per atom, against lone adatoms": "all 3 methods agree"}, "reacted_over_the_lowest_intact_in_r²SCAN+rVV10_eV": -6.96, "structures_in_r²SCAN+rVV10": {"surface_cell_ang": [[14.62, 0.0], [7.31, 12.66]], "flat": {"shape": "planar", "raised_atoms": 0, "distances_between_neighbours_ang": [2.54, 2.58, 2.58, 2.67, 2.67], "each_atom's_nearest_in_the_slab_ang": ["S 2.34, S 2.62", "S 2.35, S 2.58", "S 2.34, S 2.62", "S 2.51, S 2.52, S 2.62", "S 2.35, S 2.58"], "heights_over_the_clean_slab's_highest_atom_but_H_ang": [1.99, 1.78, 1.99, 1.41, 1.78], "largest_move_of_a_slab_atom_but_H_ang": 0.6, "atoms'_Hirshfeld_moments_muB": [0.0, 0.0, 0.0, 0.0, 0.0], "moment_of_the_cell_muB": 0.5, "work_function_eV": 4.66, "binding_within_the_cluster_lifted_off_and_frozen_eV": 7.89, "binding_of_that_frozen_cluster_to_the_slab_eV": 5.96, "distance_to_its_periodic_image_ang": 10.5, "atoms_from_its_middle_ang": ["Al -0.92 -2.00 0.20", "Al -0.47 2.11 -0.01", "Al -2.19 0.20 0.20", "Al 2.00 1.16 -0.38", "Al 1.59 -1.46 -0.01"], "nearest_slab_atoms_ang": ["S -3.48 0.14 -1.75", "S -1.62 -3.08 -1.75", "S -1.63 3.35 -1.63", "S 2.09 -3.09 -1.63", "S 2.28 3.25 -1.73", "S 3.96 0.35 -1.74", "S -0.11 -0.06 -1.36"]}, "heaped": {"shape": "three-dimensional", "raised_atoms": 1, "distances_between_neighbours_ang": [2.64, 2.68, 2.75, 2.76, 2.77, 2.78, 3.32, 3.38, 3.47], "each_atom's_nearest_in_the_slab_ang": ["S 2.29, S 2.34, S 2.34", "S 2.27, S 2.32, S 2.35", "S 3.43", "S 2.28, S 2.29, S 2.34", "S 2.80"], "heights_over_the_clean_slab's_highest_atom_but_H_ang": [1.18, 1.28, 3.11, 1.28, 2.95], "largest_move_of_a_slab_atom_but_H_ang": 0.56, "bader_charge_e": 5.06, "atoms'_Hirshfeld_moments_muB": [0.0, 0.0, 0.5, 0.0, 0.1], "moment_of_the_cell_muB": 1.0, "highest_filled_and_lowest_empty_level_on_the_mesh_from_the_vacuum_eV": [-4.84, -4.61], "binding_within_the_cluster_lifted_off_and_frozen_eV": 8.29, "binding_of_that_frozen_cluster_to_the_slab_eV": 5.77, "distance_to_its_periodic_image_ang": 11.1, "atoms_from_its_middle_ang": ["Al -2.14 -1.19 -0.78", "Al 1.33 -1.16 -0.68", "Al -0.55 -0.36 1.15", "Al -0.37 1.69 -0.68", "Al 1.74 1.02 0.99"], "nearest_slab_atoms_ang": ["S -0.32 -2.46 -1.54", "S -2.37 1.01 -1.55", "S -3.98 -2.03 -1.84", "S -0.34 3.76 -1.66", "S 3.11 -2.15 -1.79", "S 1.53 0.90 -1.80"]}, "reacted": {"shape": "planar", "distances_between_neighbours_ang": [2.68, 2.73, 2.77, 3.19, 3.22], "each_atom's_nearest_in_the_slab_ang": ["S 2.18, S 2.19", "S 2.26, S 2.28", "S 2.20, S 2.27, S 2.28", "S 2.17, S 2.18", "S 2.21, S 2.26, S 2.26"], "heights_over_the_clean_slab's_highest_atom_but_H_ang": [1.07, 0.04, 0.2, 1.25, 0.26], "slab_bonds_parted": {"S–Sn": 15}, "largest_move_of_a_slab_atom_but_H_ang": 2.6, "bader_charge_e": 9.57, "atoms'_Hirshfeld_moments_muB": [0.0, 0.0, 0.0, 0.0, 0.0], "moment_of_the_cell_muB": -1.0, "highest_filled_and_lowest_empty_level_on_the_mesh_from_the_vacuum_eV": [-5.15, -5.03], "distance_to_its_periodic_image_ang": 7.5, "atoms_from_its_middle_ang": ["Al 1.82 -0.49 0.51", "Al -0.75 -0.43 -0.52", "Al 1.09 -3.50 -0.36", "Al 0.36 1.75 0.69", "Al -2.53 2.67 -0.31"], "nearest_slab_atoms_ang": ["S 2.24 1.31 1.68", "S -0.93 3.49 0.98", "S 2.42 -2.51 1.09", "S -2.76 0.45 0.01", "S -4.46 3.83 -0.43", "S 1.19 -5.77 -0.40", "S -1.02 -2.66 -0.17", "Sn 1.30 -3.42 -3.01", "Sn -2.29 2.70 -2.98", "Sn -0.58 -0.38 -3.23", "Sn 3.00 -0.30 -2.14", "Sn 1.19 2.74 -1.98"]}}, "lone_adatom": {"binding_against_the_free_atom_eV": {"r²SCAN+rVV10": 2.43, "PBEsol": 2.91, "rev-vdW-DF2": 2.72}, "in_r²SCAN+rVV10": {"each_atom's_nearest_in_the_slab_ang": ["S 2.62, S 2.62, S 2.62"], "heights_over_the_clean_slab's_highest_atom_but_H_ang": [1.63], "largest_move_of_a_slab_atom_but_H_ang": 0.07, "bader_charge_e": 1.0, "atoms'_Hirshfeld_moments_muB": [0.0], "moment_of_the_cell_muB": 0.0, "work_function_eV": 5.0}}, "free_atom's_unpaired_electrons": {"r²SCAN+rVV10": 1.0, "PBEsol": 1.0, "rev-vdW-DF2": 1.0, "HSE06+D3(BJ)": 1.0}, "bulk_metal_cohesive_energy_eV": {"r²SCAN+rVV10": 3.74, "PBEsol": 3.81, "rev-vdW-DF2": 3.35}, "clean_slab_in_r²SCAN+rVV10": {"band_edges_from_the_vacuum_on_a_3x3_mesh_through_Gamma_eV": [-7.12, -5.16]}, "other_runs": "Those of the lone adatom, the clean slab and the other references are in this pair's record of two atoms, and each smaller cluster's in its own.", "notes_on_the_results": {"doubts": ["The lone adatom is only metastable. A separate search found one that stretches or opens a bond of the surface, and is more strongly bound by 1.08 eV in PBEsol (27% of its binding), 1.12 eV in rev-vdW-DF2 (29% of its binding) and 1.30 eV in r²SCAN+rVV10 (35% of its binding).", "With 5 Al a learned potential gave a lower structure that came too near its periodic image, such as an endless chain, so a larger cell may hold a lower and longer shape.", "With 2, 3, 4 and 5 Al a reacted structure lies lower in r²SCAN+rVV10, so the intact ones that the energies use are only metastable.", "The program questioned the state or energy of the lone adatom in HSE06+D3(BJ) (excitonic_instability)."]}, "run_times": ["relaxations with a learned potential, and not DFT, 4 runs (53 atoms): 3 to 34 s each on one shared H100.", "search for a cluster's structures on the learned potential PET-MAD-S v1.6.0 (53 atoms): 297 s on 8 vCPUs (Intel Xeon).", "search for a cluster's structures on the learned potential PET-OMat-S v1.0.0 (53 atoms): 271 s on 8 vCPUs (Intel Xeon).", "r²SCAN+rVV10 points of a first look at a cluster, in the DFT code, 2 runs (53 atoms): 84 to 150 s each on 8 vCPUs (AMD EPYC 9755).", "r²SCAN+rVV10 points of a first look at a cluster (first steps chosen on PET-MAD-S v1.6.0, corrected to them), in the DFT code, 11 runs (53 atoms): 81 to 224 s each on 8 vCPUs (AMD EPYC, AMD EPYC 9755, Intel Xeon).", "r²SCAN+rVV10 points of a first look at a cluster (first steps chosen on PET-OMat-S v1.0.0, corrected to them), in the DFT code, 10 runs (53 atoms): 87 to 291 s each on 8 vCPUs (AMD EPYC, AMD EPYC 9755, Intel Xeon).", "r²SCAN+rVV10 points that relax a cluster (first steps chosen on PET-OMat-S v1.0.0, corrected to them), in the DFT code, 5 runs (53 atoms): 51 to 772 s each on 8 vCPUs (AMD EPYC).", "r²SCAN+rVV10 points that relax a cluster (first steps chosen on PET-MAD-S v1.6.0, corrected to them), in the DFT code, 3 runs (53 atoms): 38 to 171 s each on 8 vCPUs (AMD EPYC, Intel Xeon).", "r²SCAN+rVV10 points that relax a cluster, in the DFT code (53 atoms): 84 s on 8 vCPUs (AMD EPYC).", "r²SCAN+rVV10 points that relax a cluster, with the search for lower states (first steps chosen on PET-OMat-S v1.0.0, corrected to them), in the DFT code, 2 runs (53 atoms): 389 to 1,419 s each on 16 vCPUs (Intel Xeon).", "r²SCAN+rVV10 points that relax a cluster, with the search for lower states, in the DFT code (53 atoms): 490 s on 16 vCPUs (Intel Xeon).", "PBEsol points that relax a cluster, with the search for lower states (first steps chosen on PET-OMat-S v1.0.0, corrected to them), in the DFT code, 2 runs (53 atoms): 87 to 175 s each on 16 vCPUs (AMD EPYC, Intel Xeon).", "rev-vdW-DF2 points that relax a cluster, with the search for lower states (first steps chosen on PET-OMat-S v1.0.0, corrected to them), in the DFT code, 2 runs (53 atoms): 167 to 173 s each on 16 vCPUs (AMD EPYC, Intel Xeon).", "r²SCAN+rVV10 single points of a cluster lifted off its slab, with the search for lower states, in the DFT code, 2 runs (5 atoms): 209 to 217 s each on 8 vCPUs (AMD EPYC 9755)."]}